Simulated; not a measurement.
{"formula": "Ra2LuCmO6", "space_group": "Fm-3m", "property": "magnetic ordering temperature, exchange couplings and magnons", "method": {"name": "r²SCAN linear response, with a classical Monte Carlo", "program": "The DFT code and UppASD 6.0.2", "known_error": "Our tests had too few crystals with such spins to give its error, but a weak ferromagnet's temperature can be over ten times too high."}, "notes": ["These values belong to the calculated collinear order, which may well not be the real one, and another order would have others.", "The spins are turned slightly, with all the electrons free to relax, and the energy is mapped on E = −Σ J e·e over pairs of unit vectors, so a positive J favours parallel spins.", "The response is on a k-mesh of 512 points, with 112 empty bands and a smearing of 0.1 eV.", "The Curie–Weiss temperature is much rougher than an ordering temperature, and can have the wrong sign where couplings compete.", "The remaining notes are on the crystal's structure and ground state.", "Nearly all the compounds of Cm and Ra from which the hull is built are copies of like elements' compounds, so a missing competing phase is likelier than usual.", "A partly filled 5f shell has several states in r²SCAN, and a calculation can end in one that is up to 0.1 eV per atom above the lowest, with another gap and another ranking of the magnetic orders.", "The ground state's moments on curium are the spins alone, without the orbital moments that spin–orbit coupling brings. The real moments on curium, and their order, may be quite different, or they may vanish.", "r²SCAN can choose the wrong magnetic order in a metal."], "caution": "Some of these results are doubtful; see the notes after them.", "values": {"curie_temperature_K": null}, "structure": {"cell": {"a": 8.708}, "sites": [["Ra", "8c", 0.25, 0.25, 0.25], ["Lu", "4a", 0, 0, 0], ["Cm", "4b", 0.5, 0.5, 0.5], ["O", "24e", 0.2513, 0, 0]], "relaxed_in": "r²SCAN", "starting_structure": "a guess, made by putting other elements into another crystal's structure, with its cell estimated from like compounds, by learned potentials and a fit to DFT's volumes"}, "ground_state": {"method": "r²SCAN", "program": "dft", "energy_above_hull_meV_per_atom": 0, "magnetic_order": "ferromagnetic"}, "notes_on_the_results": {"notes": ["Because of the f moments of Cm, none of the figures below is given as a value.", "An oxide or a halide without a gap is often a false metal, whose couplings can be far from the real crystal's.", "In this calculation it is a metal. Its spins are Cm 4.99 μB, with what they induce around them. The moment on O (0.13 μB) counts as induced, and not as a spin. Spin–orbit coupling is left out, and the functional describes the f moments of Cm badly, so what follows may be far from the truth.", "The chief couplings in meV, each with the first atom's number of such neighbours: Cm–Cm +1.9 (12 at 6.16 Å), +14.8 (6 at 8.71 Å), −0.11 (12 at 12.31 Å).", "All of one atom's couplings add up to: Cm +98.8 meV. The model fades them out between 7 and 14 Å, and each sum is of the faded ones, though the chief couplings are given whole.", "In the model this order is stable against every small turn, so no spiral, canting or other order lies lower.", "In a classical Monte Carlo (UppASD) it orders at 324 K, against 382 K in mean field. The order's stiffness depends on distant couplings, which fade out of the model between 7 and 14 Å, so the Monte Carlo's figure is rough. The Curie–Weiss temperature is +382 K.", "Magnons, by UppASD's linear spin-wave theory without anisotropy: their band is 70 meV wide, and the stiffness D of ħω = Dq² is 441 meV Å². That is an exchange stiffness A of 5.3 pJ/m. But the long waves depend too much on distant couplings for that to be given as a value. The higher magnons would be broadened by the electrons' spin flips.", "The remaining notes are on the crystal's structure and ground state.", "r²SCAN puts the filled 5f levels of curium too high and the empty ones too low, which can close a gap, and then makes its magnetic order unreliable. Such salts are usually insulators, so the real crystal may well have a gap."]}, "run_times": {"this_property": ["r²SCAN single point with exchange couplings (10 atoms, 8×8×8 k-mesh, spin-polarised): 4.0 min on 16 vCPUs (Intel Xeon).", "UppASD, classical Heisenberg Monte Carlo temperature scan with the model's ground state and spin waves (1 spin and 39 couplings per cell, supercells of some thousands of spins): 23 s on 16 vCPUs (AMD EPYC).", "Together these used 70 vCPU-minutes."]}}